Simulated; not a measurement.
{"formula": "BeIn2Se4", "space_group": "I-4", "property": "effective masses", "method": {"name": "r²SCAN+rVV10 without spin–orbit coupling or phonons, as the bare bands' conductivity masses, averaged over each edge's carriers at 300 K", "program": "The DFT code and BoltzTraP2 26.3.1", "known_error": "In our tests against HSE06 with spin–orbit coupling, r²SCAN's mean masses were 8% off for the electrons of 12 semiconductors and 13% off for the holes of nine, which were mostly too light."}, "notes": ["A carrier's mass is the harmonic mean over directions.", "The distance to the next band is the least at one k-point, among the states within 0.1 eV of the edge.", "Spin–orbit coupling on its heavy atoms can change the masses markedly.", "Spin–orbit coupling splits a degenerate valence top, and can make the holes' density-of-states mass lighter.", "The remaining notes are on the crystal's structure and ground state.", "The gap in r²SCAN+rVV10 is typically 20 to 30% too narrow, by our tests."], "values": {"electron_mass_mₑ": 0.2, "electron_masses_by_direction_mₑ": {"in the ab plane": 0.18, "along c": 0.26}, "electron_density_of_states_mass_mₑ": 0.19, "effective_density_of_conduction_states_at_300_K_per_cm3": 2.1e+18, "conduction_bottom_at": "Γ", "distance_to_the_next_conduction_band_eV": 0.96, "hole_mass_mₑ": 0.66, "hole_masses_by_direction_mₑ": {"in the ab plane": 0.6, "along c": 0.82}, "hole_density_of_states_mass_mₑ": 1.8, "effective_density_of_valence_states_at_300_K_per_cm3": 6.2e+19, "valence_top_at": "Γ", "distance_to_the_next_valence_band_eV": 0.0}, "structure": {"cell": {"a": 5.555, "c": 11.368}, "sites": [["Be", "2a", 0, 0, 0], ["In", "2b", 0, 0, 0.5], ["In", "2c", 0, 0.5, 0.25], ["Se", "8g", 0.1982, 0.2473, 0.8756]], "relaxed_in": "r²SCAN+rVV10", "starting_structure": "a guess, made by putting other elements into another crystal's structure, and relaxing or resizing it with learned potentials"}, "ground_state": {"method": "r²SCAN+rVV10", "program": "dft", "energy_above_hull_meV_per_atom": 1, "magnetic_order": "none"}, "notes_on_the_results": {"notes": ["Two bands meet at the valence top, to within 5 meV."]}, "run_times": {"this_property": ["r²SCAN+rVV10 single point with band energies (7 atoms, 4×4×4 k-mesh, bands at 49 k-points): 17 s on 4 vCPUs (Intel Xeon).", "r²SCAN+rVV10 single point with band energies, 5 runs (7 atoms, 4×4×4 k-mesh): from 10 s (bands at 320 k-points) to 15 s (bands at 254 k-points) on 16 vCPUs (Intel Xeon), summing to 60 s.", "BoltzTraP2, band interpolation and Boltzmann transport (7 atoms, 4 bands, 789 irreducible k-points): 24 s on 4 vCPUs (AMD EPYC).", "Together these used 19 vCPU-minutes."]}}